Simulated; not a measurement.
{"series": "Wet etching by HF₂⁻, with 3 further water molecules: MH₂–M′ in a ten-atom cage, as on a (100) face", "what_changes": "the elements", "about": "These values are gathered from the members' own records, and the series may have further members that aren't given here. A pair of members is compared in the methods that have both. The methods disagree on it if two put it in opposite orders, each by more than any stated margin, and it's otherwise too close to tell if one is within that margin. Signs are counted likewise. A percentage is null where the mean size is within the margin. Agreement between methods doesn't show that they're right.", "quantities": [{"quantity": "the free-energy barrier at 25 °C, in kJ/mol, as the largest rise from the separate reactants, their complex or an intermediate", "methods_and_checks": ["Each cluster is a free molecule, whose name gives the bond that breaks after a dash, or as atoms 1 and 2 of its SMILES, and one step's rate isn't a film's etch rate. The functionals' values are def2-TZVPD single points by PySCF 2.15.1, in SMD water unless another continuum is named, on B3LYP-D4's structures, which a learned potential proposed, and with B3LYP-D4's vibrations. Any CCSD(T) is Psi4 1.11's DLPNO, with MP2's correction to the basis limit and ωB97M-V's solvation. The separate reactants are the cluster alone, and the etchant with its waters, each at 1 mol/L but for water, which is pure. Every method's barrier is along the path whose top is the lowest found by ωB97M-V, though it may start from a minimum beside that path, and every method's highest free energy is on that same path, which needn't be the lowest by the other methods. These calculations missed their check against measurements. ωB97M-V's barriers are 13 kJ/mol (17%) off on average for molecules in water, and order 49 of 53 clearly different pairs rightly, but its differences are about as far off as the measured ones are large. Against films' etch rates it's 27 kJ/mol (30%) off for Si, Ge and their compounds, and 44 (54%) too low for metals' oxides. It orders only 24 of 35 clear pairs of films rightly, and wrongly makes nitride faster than silica in dilute HF, and Ge slower than Si in H₂O₂."], "members": [{"member": "SiH₂–Si on an edge of a ten-atom cage cut from silicon and capped with H, as on a (100) face", "note": "Associative. Its record lists a doubt.", "ωB97M-V": 98.3, "PBE0-D3(BJ)": 109.3, "r²SCAN-D4": 100.3, "LC-ωPBE-D3(BJ)": 131.5, "ωB97M-V in C-PCM": 95.0}, {"member": "SiH₂–Ge on an edge of a ten-atom cage cut from silicon and capped with H, as on a (100) face, with Si elsewhere", "note": "Associative. Its record lists a doubt.", "ωB97M-V": 79.8, "PBE0-D3(BJ)": 88.8, "r²SCAN-D4": 80.9, "LC-ωPBE-D3(BJ)": 111.5, "ωB97M-V in C-PCM": 75.2}, {"member": "GeH₂–Si on an edge of a ten-atom cage cut from silicon and capped with H, as on a (100) face, with Si elsewhere", "note": "Direct.", "ωB97M-V": 165.2, "PBE0-D3(BJ)": 172.2, "r²SCAN-D4": 157.7, "LC-ωPBE-D3(BJ)": 182.5, "ωB97M-V in C-PCM": 166.7}, {"member": "GeH₂–Ge on an edge of a ten-atom cage cut from germanium and capped with H, as on a (100) face", "note": "Direct. Its record lists a doubt.", "ωB97M-V": 148.8, "PBE0-D3(BJ)": 155.4, "r²SCAN-D4": 144.9, "LC-ωPBE-D3(BJ)": 182.7, "ωB97M-V in C-PCM": 144.1}], "agreement": {"margin": 4.0, "all methods": {"on_each_member's_sign": {"agree": 4, "disagree": 0}, "on_each_pair's_order": {"agree": 5, "disagree": 0, "too_close_to_tell": 1}}, "PBE0-D3(BJ) against ωB97M-V": {"on_each_member's_sign": {"agree": 4, "disagree": 0}, "on_each_pair's_order": {"agree": 6, "disagree": 0}, "mean_difference": 8.4, "mean_absolute_difference_as_percent_of_the_mean_size": 6.8, "mean_absolute_difference_in_changes_between_members_as_percent_of_their_mean_size": 5.0}, "r²SCAN-D4 against ωB97M-V": {"on_each_member's_sign": {"agree": 4, "disagree": 0}, "on_each_pair's_order": {"agree": 6, "disagree": 0}, "mean_difference": -2.07, "mean_absolute_difference_as_percent_of_the_mean_size": 2.9, "mean_absolute_difference_in_changes_between_members_as_percent_of_their_mean_size": 10.9}, "LC-ωPBE-D3(BJ) against ωB97M-V": {"on_each_member's_sign": {"agree": 4, "disagree": 0}, "on_each_pair's_order": {"agree": 5, "disagree": 0, "too_close_to_tell": 1}, "mean_difference": 29.0, "mean_absolute_difference_as_percent_of_the_mean_size": 23.6, "mean_absolute_difference_in_changes_between_members_as_percent_of_their_mean_size": 16.7}, "ωB97M-V in C-PCM against ωB97M-V": {"on_each_member's_sign": {"agree": 4, "disagree": 0}, "on_each_pair's_order": {"agree": 6, "disagree": 0}, "mean_difference": -2.78, "mean_absolute_difference_as_percent_of_the_mean_size": 2.9, "mean_absolute_difference_in_changes_between_members_as_percent_of_their_mean_size": 6.5}}}, {"quantity": "the path's highest free energy above the separate reactants at 25 °C, in kJ/mol", "methods_and_checks": ["Each cluster is a free molecule, whose name gives the bond that breaks after a dash, or as atoms 1 and 2 of its SMILES, and one step's rate isn't a film's etch rate. The functionals' values are def2-TZVPD single points by PySCF 2.15.1, in SMD water unless another continuum is named, on B3LYP-D4's structures, which a learned potential proposed, and with B3LYP-D4's vibrations. Any CCSD(T) is Psi4 1.11's DLPNO, with MP2's correction to the basis limit and ωB97M-V's solvation. The separate reactants are the cluster alone, and the etchant with its waters, each at 1 mol/L but for water, which is pure. Every method's barrier is along the path whose top is the lowest found by ωB97M-V, though it may start from a minimum beside that path, and every method's highest free energy is on that same path, which needn't be the lowest by the other methods. These calculations missed their check against measurements. ωB97M-V's barriers are 13 kJ/mol (17%) off on average for molecules in water, and order 49 of 53 clearly different pairs rightly, but its differences are about as far off as the measured ones are large. Against films' etch rates it's 27 kJ/mol (30%) off for Si, Ge and their compounds, and 44 (54%) too low for metals' oxides. It orders only 24 of 35 clear pairs of films rightly, and wrongly makes nitride faster than silica in dilute HF, and Ge slower than Si in H₂O₂."], "members": [{"member": "SiH₂–Si on an edge of a ten-atom cage cut from silicon and capped with H, as on a (100) face", "ωB97M-V": 98.3, "PBE0-D3(BJ)": 109.3, "r²SCAN-D4": 100.3, "LC-ωPBE-D3(BJ)": 131.5, "ωB97M-V in C-PCM": 95.0}, {"member": "SiH₂–Ge on an edge of a ten-atom cage cut from silicon and capped with H, as on a (100) face, with Si elsewhere", "ωB97M-V": 79.8, "PBE0-D3(BJ)": 88.8, "r²SCAN-D4": 80.9, "LC-ωPBE-D3(BJ)": 111.5, "ωB97M-V in C-PCM": 75.2}, {"member": "GeH₂–Si on an edge of a ten-atom cage cut from silicon and capped with H, as on a (100) face, with Si elsewhere", "ωB97M-V": 165.2, "PBE0-D3(BJ)": 172.2, "r²SCAN-D4": 157.7, "LC-ωPBE-D3(BJ)": 182.5, "ωB97M-V in C-PCM": 166.7}, {"member": "GeH₂–Ge on an edge of a ten-atom cage cut from germanium and capped with H, as on a (100) face", "ωB97M-V": 148.8, "PBE0-D3(BJ)": 155.4, "r²SCAN-D4": 144.9, "LC-ωPBE-D3(BJ)": 182.7, "ωB97M-V in C-PCM": 144.1}], "agreement": {"margin": 4.0, "all methods": {"on_each_member's_sign": {"agree": 4, "disagree": 0}, "on_each_pair's_order": {"agree": 5, "disagree": 0, "too_close_to_tell": 1}}, "PBE0-D3(BJ) against ωB97M-V": {"on_each_member's_sign": {"agree": 4, "disagree": 0}, "on_each_pair's_order": {"agree": 6, "disagree": 0}, "mean_difference": 8.4, "mean_absolute_difference_as_percent_of_the_mean_size": 6.8, "mean_absolute_difference_in_changes_between_members_as_percent_of_their_mean_size": 5.0}, "r²SCAN-D4 against ωB97M-V": {"on_each_member's_sign": {"agree": 4, "disagree": 0}, "on_each_pair's_order": {"agree": 6, "disagree": 0}, "mean_difference": -2.07, "mean_absolute_difference_as_percent_of_the_mean_size": 2.9, "mean_absolute_difference_in_changes_between_members_as_percent_of_their_mean_size": 10.9}, "LC-ωPBE-D3(BJ) against ωB97M-V": {"on_each_member's_sign": {"agree": 4, "disagree": 0}, "on_each_pair's_order": {"agree": 5, "disagree": 0, "too_close_to_tell": 1}, "mean_difference": 29.0, "mean_absolute_difference_as_percent_of_the_mean_size": 23.6, "mean_absolute_difference_in_changes_between_members_as_percent_of_their_mean_size": 16.7}, "ωB97M-V in C-PCM against ωB97M-V": {"on_each_member's_sign": {"agree": 4, "disagree": 0}, "on_each_pair's_order": {"agree": 6, "disagree": 0}, "mean_difference": -2.78, "mean_absolute_difference_as_percent_of_the_mean_size": 2.9, "mean_absolute_difference_in_changes_between_members_as_percent_of_their_mean_size": 6.5}}}]}